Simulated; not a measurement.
{"subject": "Diffusion of Ga along the coincidence interface of Cu(111) with N-terminated WC-type TaN(0001)", "series": ["Solutes and the host's own atoms diffusing along the coincidence interface of Cu(111) with N-terminated WC-type TaN(0001), in which the moving element changes", "Diffusion of Ga along interfaces of Cu (fcc), in which the liner or cap changes"], "method": "Plane-wave PAW r²SCAN, at a cutoff of 510 eV, with no spin–orbit coupling, zero-point energy, tunnelling or entropy. The periodic cell has 147 sites and one defect, 8.8 Å from its images. Its size is fixed, as are the atoms at its second interface, 14.0 Å away through the Cu and 9.9 Å on the other side. The perfect crystal's cell has 108 sites, and meshes that are about as dense. A learned potential proposed the defect's forms and the hops between them, some of several atoms at once, from 4.5 Å into the Cu, where heights are negative, to 1.0 Å beyond the interface. The guest wasn't tried on the sites of the TaN or inside that, where it may lie lower. An optimiser of ours then relaxed on r²SCAN's forces the forms that might be lowest, and the forms and saddles of the lowest routes, aiming at 0.03 eV/Å, on 6 k-points and with a Gaussian smearing of 0.25 eV. Those runs had no spin. Hops in which atoms pass from site to site in a ring round the cell were left out. Each relaxed hop was traced from end to end, in steps that move no atom by more than about 1 Å, so a short one may have no points but its ends and its top. No frequencies were calculated. Each energy is a single point on 35 k-points, with a search for lower electronic states, extrapolated from a smearing of 0.15 eV. There the program solves a few k-points and interpolates to the rest, and the search's trials take a coarser mesh. The other methods are such single points on r²SCAN's deciding structures, on 35 k-points, scaled to their own volume of Cu: PBEsol (480 eV, lengths × 0.9964) and RPBE (480 eV, lengths × 1.0269). Lengths, charges and moments are r²SCAN's. A route is a chain of hops that carries Ga on without end, at least partly along the named direction, and its migration barrier is its highest point over that defect's lowest form. A guest and its vacancy or extra atom travel together, within about half the cell's width, so routes on which they part are left out. Each activation energy counts from the lowest state in its own cell, so where the interface binds the mover it can have a higher one than the crystal and still carry more. An activation energy adds the cost of forming that defect from the lowest state of Ga in the same cell, with the host's atoms taken from or given to the perfect crystal.", "known_errors": "In random cases without a gap, a second search, twice as hard and on another potential, changed the easiest direction's value by 0.03 eV on average (2% of the mean value), and by over 0.1 eV in 4 of 32, and the other direction's by 0.02 eV on average (1% of the mean value), and by over 0.1 eV in 3 of 32. In tests, mostly of metals' grain boundaries, a new search in a cell of about twice the area changed the easiest direction's value by 0.15 eV on average (8% of the mean value), and by over 0.1 eV in 7 of 12, and the other direction's by 0.13 eV on average (6% of the mean value), and by over 0.1 eV in 3 of 11. One ordered boundary or interface at 0 K isn't a real one, which is more disordered and has many routes.", "lab_check": "This sort missed its lab check, of activation energies along wires' interfaces. Differences between liners or caps were off by 0.39 eV, or 128% of their measured size. Real liners and caps are often amorphous, and ours are crystals.", "clean_interface": {"method": "r²SCAN", "surface_cells_of_wire_and_partner": [4, 3], "angle_between_their_shortest_lattice_vectors_deg": 30.0, "wire_strain_percent": 0, "partner_principal_strains_percent": [-0.6, -0.6], "wire_thickness_A": 14.0, "partner_thickness_A": 9.9, "wire_atoms_in_a_full_layer": 12, "wire_atoms_added_at_the_interface": 0, "wires_outer_layers": [{"atoms": 12, "spacing_from_the_partners_first_layer_A": 1.65}], "pairs_across_the_interface": {"Cu-N": {"shortest_A": 1.88, "within_2.44_A": {"pairs_per_nm2": 31.6, "mean_A": 2.1}}, "Cu-Ta": {"shortest_A": 2.92, "within_3.62_A": {"pairs_per_nm2": 40.6, "mean_A": 3.34}}}, "work_of_parting_one_layer_within_the_wire_J_m2": 3.32, "found_by": "learned potentials' searches over translations and the number of the wire's atoms, with the lowest forms relaxed in r²SCAN. The orientation and termination were chosen, and the interface was kept sharp."}, "in_the_perfect_crystal": [{"defect": "Ga on a site", "searched": {"PET-MAD": {"starts": 5, "forms": 1}, "r²SCAN": {"forms": 1}}, "forms": [{"form": "A", "Ga": {"neighbours_A": {"Cu": [2.55, 2.55, 2.55, 2.55, 2.55, 2.55, 2.55, 2.55, 2.55, 2.55, 2.55, 2.55]}, "next_atom_beyond_those_A": 3.59, "Voronoi_volume_A3": 11.7, "from_the_nearest_Cu_site_A": 0.0, "Bader_charge_e": 0.27}, "over_the_lowest_form_eV": {"r²SCAN": 0.0}}], "lowest_form_over_the_lowest_state_of_Ga_here_eV": {"r²SCAN": 0.0, "PBEsol": 0.0, "RPBE": 0.0}}, {"defect": "Ga in place of Cu, with one Cu vacancy", "searched": {"PET-MAD": {"starts": 20, "forms": 8, "paths": 22}, "r²SCAN": {"forms": 4, "paths": 2, "further_tops_looked_at": 4}}, "forms": [{"form": "A", "Ga": {"neighbours_A": {"Cu": [2.5, 2.5, 2.51, 2.51, 2.53, 2.54, 2.58, 2.58, 2.58, 2.58, 2.61]}, "next_atom_beyond_those_A": 3.5, "Voronoi_volume_A3": 12.6, "from_the_nearest_Cu_site_A": 0.08, "Bader_charge_e": 0.27}, "emptiest_Cu_site_before_it_was_emptied": {"neighbours_A": {"Cu": [2.53, 2.53, 2.53, 2.53, 2.53, 2.53, 2.53, 2.53, 2.53, 2.53, 2.53, 2.53]}, "next_atom_beyond_those_A": 3.58, "Voronoi_volume_A3": 11.4}, "nearest_atom_to_that_site_now_A": 2.45, "Ga_to_that_A": 2.45, "over_the_lowest_form_eV": {"r²SCAN": 0.0}}, {"form": "B", "Ga": {"neighbours_A": {"Cu": [2.54, 2.55, 2.55, 2.55, 2.55, 2.55, 2.55, 2.55, 2.55, 2.55, 2.56, 2.56]}, "next_atom_beyond_those_A": 3.57, "Voronoi_volume_A3": 11.7, "from_the_nearest_Cu_site_A": 0.02, "Bader_charge_e": 0.27}, "emptiest_Cu_site_before_it_was_emptied": {"neighbours_A": {"Cu": [2.53, 2.53, 2.53, 2.53, 2.53, 2.53, 2.53, 2.53, 2.53, 2.53, 2.53, 2.53]}, "next_atom_beyond_those_A": 3.58, "Voronoi_volume_A3": 11.4}, "nearest_atom_to_that_site_now_A": 2.48, "Ga_to_that_A": 4.37, "over_the_lowest_form_eV": {"r²SCAN": 0.13}}], "lowest_form_over_the_lowest_state_of_Ga_here_eV": {"r²SCAN": 1.04, "PBEsol": 1.13, "RPBE": 0.9}, "main_hops": [{"hop": 1, "between_forms": ["A", "A"], "atoms_that_move_A": [["Ga", 2.37]], "Ga_at_the_top": {"neighbours_A": {"Cu": [2.34, 2.34, 2.34, 2.34, 2.74, 2.74, 2.75, 2.75]}, "next_atom_beyond_those_A": 3.32, "Voronoi_volume_A3": 14.6, "Bader_charge_e": 0.36}, "top_over_its_two_ends_eV": {"r²SCAN": [0.57, 0.57]}, "top_over_the_lowest_form_eV": {"r²SCAN": 0.57}}, {"hop": 2, "between_forms": ["A", "B"], "atoms_that_move_A": [["Cu", 2.46]], "Cu_at_the_top": {"neighbours_A": {"Cu": [2.33, 2.34, 2.34, 2.34, 2.71, 2.72, 2.72, 2.74]}, "next_atom_beyond_those_A": 3.26, "Voronoi_volume_A3": 14.4, "Bader_charge_e": 0.08}, "top_over_its_two_ends_eV": {"r²SCAN": [0.83, 0.7]}, "top_over_the_lowest_form_eV": {"r²SCAN": 0.83}}], "lowest_route_in_any_direction": {"hops_in_a_repeat": 7, "repeat_A": 2.53, "highest_hop": 2, "migration_barrier_eV": {"r²SCAN": 0.83, "PBEsol": 0.84, "RPBE": 0.71}}}, {"defect": "Ga as an interstitial, or on a site beside an interstitial Cu atom", "not_calculated": "The learned potential put this defect's forms, and any routes that it found, over 1 eV above another's."}], "at_the_interface": [{"defect": "Ga on a site", "searched": {"PET-MAD": {"starts": 20, "forms": 4}, "r²SCAN": {"forms": 4}}, "forms": [{"form": "A", "Ga": {"height_A": -0.99, "neighbours_A": {"N": [1.88], "Cu": [2.43, 2.43, 2.43, 2.51, 2.51, 2.51, 2.61, 2.61, 2.61]}, "next_atom_beyond_those_A": 3.41, "Voronoi_volume_A3": 10.7, "from_the_nearest_Cu_site_A": 0.01, "Bader_charge_e": 0.61}, "over_the_lowest_form_eV": {"r²SCAN": 0.0}}, {"form": "B", "Ga": {"height_A": -2.9, "neighbours_A": {"Cu": [2.43, 2.52, 2.52, 2.53, 2.53, 2.53, 2.55, 2.56, 2.58, 2.58, 2.58, 2.62]}, "next_atom_beyond_those_A": 3.55, "Voronoi_volume_A3": 11.6, "from_the_nearest_Cu_site_A": 0.01, "Bader_charge_e": 0.29}, "over_the_lowest_form_eV": {"r²SCAN": 0.06}}], "lowest_form_over_the_lowest_state_of_Ga_here_eV": {"r²SCAN": 0.0, "PBEsol": 0.0, "RPBE": 0.0}}, {"defect": "Ga in place of Cu, with one Cu vacancy", "searched": {"PET-MAD": {"starts": 96, "forms": 65, "paths": 102}, "r²SCAN": {"forms": 14, "paths": 12, "further_tops_looked_at": 1}}, "forms": [{"form": "A", "Ga": {"height_A": -0.98, "neighbours_A": {"N": [1.87]}, "next_atom_beyond_those_A": 2.38, "Voronoi_volume_A3": 11.8, "from_the_nearest_Cu_site_A": 0.15, "Bader_charge_e": 0.66}, "emptiest_Cu_site_before_it_was_emptied": {"height_A": -0.77, "neighbours_A": {"N": [2.13, 2.14]}, "next_atom_beyond_those_A": 2.48, "Voronoi_volume_A3": 10.9}, "nearest_atom_to_that_site_now_A": 2.16, "Ga_to_that_A": 2.34, "over_the_lowest_form_eV": {"r²SCAN": 0.0}}, {"form": "B", "Ga": {"height_A": -0.99, "neighbours_A": {"N": [1.87]}, "next_atom_beyond_those_A": 2.4, "Voronoi_volume_A3": 11.5, "from_the_nearest_Cu_site_A": 0.01, "Bader_charge_e": 0.64}, "emptiest_Cu_site_before_it_was_emptied": {"height_A": -0.77, "neighbours_A": {"N": [2.13, 2.14]}, "next_atom_beyond_those_A": 2.48, "Voronoi_volume_A3": 10.9}, "nearest_atom_to_that_site_now_A": 2.16, "Ga_to_that_A": 2.59, "over_the_lowest_form_eV": {"r²SCAN": 0.05}}, {"form": "C", "Ga": {"height_A": -2.76, "neighbours_A": {"Cu": [2.49, 2.5, 2.5, 2.52, 2.52, 2.55, 2.56, 2.59, 2.61, 2.62, 2.64]}, "next_atom_beyond_those_A": 3.36, "Voronoi_volume_A3": 12.7, "from_the_nearest_Cu_site_A": 0.09, "Bader_charge_e": 0.29}, "emptiest_Cu_site_before_it_was_emptied": {"height_A": -0.77, "neighbours_A": {"N": [2.13, 2.14]}, "next_atom_beyond_those_A": 2.48, "Voronoi_volume_A3": 10.9}, "nearest_atom_to_that_site_now_A": 2.17, "Ga_to_that_A": 2.44, "over_the_lowest_form_eV": {"r²SCAN": 0.07}}, {"form": "D", "Ga": {"height_A": -0.75, "neighbours_A": {"N": [1.99, 2.17]}, "next_atom_beyond_those_A": 2.49, "Voronoi_volume_A3": 11.5, "from_the_nearest_Cu_site_A": 0.16, "Bader_charge_e": 0.87}, "emptiest_Cu_site_before_it_was_emptied": {"height_A": -0.77, "neighbours_A": {"N": [2.13, 2.14]}, "next_atom_beyond_those_A": 2.48, "Voronoi_volume_A3": 10.9}, "nearest_atom_to_that_site_now_A": 2.16, "Ga_to_that_A": 2.37, "over_the_lowest_form_eV": {"r²SCAN": 0.1}}, {"form": "E", "Ga": {"height_A": -0.73, "neighbours_A": {"N": [2.04, 2.12]}, "next_atom_beyond_those_A": 2.43, "Voronoi_volume_A3": 11.7, "from_the_nearest_Cu_site_A": 0.14, "Bader_charge_e": 0.87}, "emptiest_Cu_site_before_it_was_emptied": {"height_A": -0.77, "neighbours_A": {"N": [2.13, 2.14]}, "next_atom_beyond_those_A": 2.48, "Voronoi_volume_A3": 10.9}, "nearest_atom_to_that_site_now_A": 2.15, "Ga_to_that_A": 2.41, "over_the_lowest_form_eV": {"r²SCAN": 0.11}}], "lowest_form_over_the_lowest_state_of_Ga_here_eV": {"r²SCAN": 0.26, "PBEsol": 0.35, "RPBE": 0.13}, "main_hops": [{"hop": 1, "between_forms": ["E", "D"], "atoms_that_move_A": [["Ga", 2.25]], "Ga_at_the_top": {"height_A": -0.92, "neighbours_A": {"N": [1.88]}, "next_atom_beyond_those_A": 2.3, "Voronoi_volume_A3": 13.6, "Bader_charge_e": 0.8}, "top_over_its_two_ends_eV": {"r²SCAN": [0.33, 0.34]}, "top_over_the_lowest_form_eV": {"r²SCAN": 0.44}}, {"hop": 2, "between_forms": ["one that isn't listed", "one that isn't listed"], "atoms_that_move_A": [["Cu", 2.32]], "Cu_at_the_top": {"height_A": -0.85, "neighbours_A": {"N": [1.9]}, "next_atom_beyond_those_A": 2.29, "Voronoi_volume_A3": 13.3, "Bader_charge_e": 0.36}, "top_over_the_lowest_form_eV": {"r²SCAN": 0.61}}, {"hop": 3, "between_forms": ["E", "one that isn't listed"], "atoms_that_move_A": [["Cu", 2.37]], "Cu_at_the_top": {"height_A": -0.96, "neighbours_A": {"N": [1.89]}, "next_atom_beyond_those_A": 2.27, "Voronoi_volume_A3": 13.3, "Bader_charge_e": 0.33}, "top_over_the_lowest_form_eV": {"r²SCAN": 0.62}}, {"hop": 4, "between_forms": ["one that isn't listed", "one that isn't listed"], "atoms_that_move_A": [["Cu", 2.36]], "Cu_at_the_top": {"height_A": -0.87, "neighbours_A": {"N": [1.9]}, "next_atom_beyond_those_A": 2.3, "Voronoi_volume_A3": 13.3, "Bader_charge_e": 0.35}, "top_over_the_lowest_form_eV": {"r²SCAN": 0.66}}, {"hop": 5, "between_forms": ["E", "D"], "atoms_that_move_A": [["Cu", 2.51]], "Cu_at_the_top": {"height_A": -0.86, "neighbours_A": {"N": [1.92, 2.66], "Cu": [2.27, 2.36, 2.6, 2.68], "Ga": [2.39]}, "next_atom_beyond_those_A": 3.05, "Voronoi_volume_A3": 13.4, "Bader_charge_e": 0.33}, "top_over_its_two_ends_eV": {"r²SCAN": [0.59, 0.61]}, "top_over_the_lowest_form_eV": {"r²SCAN": 0.7}}], "lowest_route_along_[-101]": {"hops_in_a_repeat": 16, "repeat_A": {"[-101]": 2.53, "[1-21]": 4.38}, "highest_hop": 5, "migration_barrier_eV": {"r²SCAN": 0.7, "PBEsol": 0.72, "RPBE": 0.55}}, "lowest_route_along_[1-21]": {"hops_in_a_repeat": 16, "repeat_A": {"[-101]": 2.53, "[1-21]": 4.38}, "highest_hop": 5, "migration_barrier_eV": {"r²SCAN": 0.7, "PBEsol": 0.72, "RPBE": 0.55}}}, {"defect": "Ga as an interstitial, or on a site beside an interstitial Cu atom", "not_calculated": "The learned potential put this defect's forms, and any routes that it found, over 1 eV above another's."}], "result": {"in the perfect crystal": {"carried_in_r²SCAN_by": "Ga in place of Cu, with one Cu vacancy", "activation_energy_eV": {"r²SCAN": 1.87, "PBEsol": 1.97, "RPBE": 1.61}}, "along [-101]": {"carried_in_r²SCAN_by": "Ga in place of Cu, with one Cu vacancy", "activation_energy_eV": {"r²SCAN": 0.97, "PBEsol": 1.07, "RPBE": 0.68}}, "along [1-21]": {"carried_in_r²SCAN_by": "Ga in place of Cu, with one Cu vacancy", "activation_energy_eV": {"r²SCAN": 0.97, "PBEsol": 1.07, "RPBE": 0.68}}, "segregation_energy_eV_negative_if_bound": {"r²SCAN": -0.04, "PBEsol": -0.05, "RPBE": -0.06}, "easiest_top_over_the_lowest_state_in_the_perfect_crystal_eV": {"r²SCAN": 0.93, "PBEsol": 1.02, "RPBE": 0.62}, "easiest_direction_less_the_perfect_crystal_eV": {"r²SCAN": -0.9, "PBEsol": -0.9, "RPBE": -0.93}, "agreement": "The methods agree on the sign. In r²SCAN, PBEsol and RPBE the activation energy is lower along the interface. They span 0.03 eV, or 3% of the largest.", "with_the_segregation_energy_counted": {"about": "That difference plus the segregation energy is the change in the activation energy of the flux of Ga, while it's dilute and in equilibrium with the perfect crystal. A strongly bound one soon fills its sites, and then gains less.", "easiest_direction_less_the_perfect_crystal_eV": {"r²SCAN": -0.95, "PBEsol": -0.95, "RPBE": -1.0}, "agreement": "The methods agree on the sign. In r²SCAN, PBEsol and RPBE that flux has a lower activation energy along the interface. They span 0.05 eV, or 5% of the largest."}, "log10_rates": {"about": "The common logarithm of (kT/h) exp(−E/kT), per second, with that activation energy as E. The prefactor is assumed, and entropies and correlation are left out, so it may be off by a few powers of ten.", "at_100_C": {"easiest direction": {"r²SCAN": -0.2, "PBEsol": -1.6, "RPBE": 3.7, "spread": 5.3}, "perfect crystal": {"r²SCAN": -12.4, "PBEsol": -13.7, "RPBE": -8.9, "spread": 4.8}}, "at_400_C": {"easiest direction": {"r²SCAN": 5.9, "PBEsol": 5.1, "RPBE": 8.1, "spread": 3.0}, "perfect crystal": {"r²SCAN": -0.9, "PBEsol": -1.6, "RPBE": 1.1, "spread": 2.7}}}}, "structures": {"of": "Ga in place of Cu, with one Cu vacancy, at the interface, relaxed in r²SCAN", "cell_A": [[7.5849, 4.3791, 0.0], [-7.5849, 4.3791, 0.0], [0.0, 0.0, 23.9352]], "interface_at_z_A": 11.97, "symbols": "Ta Ta Ta N N N Ta Ta Ta N N N Ta Ta Ta N N N Cu Cu Cu Cu Cu Cu Cu Cu Cu Cu Cu Cu N N N Ta Ta Ta N N N Ta Ta Ta N N N N N N Ta Ta Ta N N N Ta Ta Ta N N N N N N Ta Ta Ta N N N Ta Ta Ta N N N Cu Cu Cu Cu Cu Cu Cu Cu Cu Cu Cu Cu Cu Cu Cu Cu Cu Cu Cu Cu Cu Cu Cu Cu Cu Cu Cu Cu Cu Cu Cu Cu Cu Cu Cu Cu Cu Cu Cu Cu Cu Cu Cu Cu Cu Cu Cu Cu Cu Cu Cu Cu Cu Cu Cu Cu Cu Cu Cu Cu Cu Cu Cu Cu Cu Cu Cu Cu Cu Cu Ga", "lowest_form_A": [[-1.68, 2.92, 19.83], [3.37, 0.01, 19.83], [0.84, 1.46, 19.83], [1.68, 2.92, 20.98], [1.68, 0.0, 21.09], [-0.84, 1.46, 21.1], [-4.21, 7.3, 19.83], [0.84, 4.39, 19.83], [-1.69, 5.84, 19.83], [-0.84, 7.3, 20.98], [-0.84, 4.38, 21.09], [-3.37, 5.84, 21.1], [0.85, 7.3, 19.83], [5.9, 4.39, 19.83], [3.37, 5.84, 19.83], [4.21, 7.3, 20.98], [4.21, 4.38, 21.09], [1.68, 5.84, 21.1], [1.68, 2.92, 22.86], [2.97, 0.68, 22.65], [0.45, 0.78, 22.65], [-0.9, 2.92, 22.65], [-0.84, 7.3, 22.86], [0.45, 5.06, 22.65], [-2.08, 5.16, 22.65], [-3.43, 7.3, 22.65], [4.21, 7.3, 22.86], [5.5, 5.06, 22.65], [2.98, 5.16, 22.65], [1.63, 7.3, 22.65], [1.68, 2.91, 12.85], [1.72, 0.01, 12.76], [-0.86, 1.49, 12.76], [-1.68, 2.93, 14.02], [3.37, 0.01, 14.02], [0.83, 1.44, 13.99], [1.68, 2.92, 15.5], [1.68, 0.0, 15.5], [-0.84, 1.46, 15.5], [3.37, 2.92, 16.92], [3.37, 0.0, 16.92], [0.84, 1.46, 16.92], [1.68, 2.92, 18.34], [1.68, 0.0, 18.34], [-0.84, 1.46, 18.34], [-0.84, 7.3, 12.86], [-0.84, 4.38, 12.76], [-3.37, 5.84, 12.76], [-4.21, 7.31, 14.02], [0.84, 4.39, 14.02], [-1.68, 5.84, 14.01], [-0.84, 7.3, 15.51], [-0.84, 4.39, 15.5], [-3.37, 5.85, 15.5], [0.84, 7.3, 16.92], [0.84, 4.38, 16.92], [-1.68, 5.84, 16.92], [-0.84, 7.3, 18.34], [-0.84, 4.38, 18.34], [-3.37, 5.84, 18.34], [4.21, 7.3, 12.87], [4.21, 4.38, 12.75], [1.68, 5.84, 12.75], [0.85, 7.31, 14.0], [5.9, 4.39, 14.0], [3.37, 5.84, 14.01], [4.21, 7.3, 15.51], [4.21, 4.38, 15.5], [1.68, 5.84, 15.5], [5.9, 7.3, 16.92], [5.9, 4.38, 16.92], [3.37, 5.84, 16.92], [4.21, 7.3, 18.34], [4.21, 4.38, 18.34], [1.68, 5.84, 18.34], [2.95, 2.16, 0.84], [4.22, 0.01, 0.84], [1.68, -0.0, 0.78], [0.4, 2.19, 0.84], [-0.85, 1.45, 2.91], [-2.1, 3.64, 2.89], [0.41, 3.65, 2.89], [1.68, 1.45, 2.89], [0.42, 0.72, 4.96], [-0.85, 2.91, 4.96], [1.68, 2.91, 4.96], [2.94, 0.72, 4.96], [1.68, -0.02, 7.0], [0.42, 2.17, 7.04], [2.95, 2.18, 7.03], [4.2, -0.01, 7.03], [0.37, 3.63, 9.09], [1.7, 1.39, 9.06], [-0.84, 1.43, 9.15], [-2.11, 3.65, 9.08], [2.93, 0.65, 11.21], [-0.92, 2.86, 11.22], [0.42, 6.54, 0.84], [1.7, 4.39, 0.84], [-0.85, 4.38, 0.78], [-2.13, 6.57, 0.84], [-3.38, 5.83, 2.91], [-4.63, 8.02, 2.89], [-2.12, 8.03, 2.89], [-0.85, 5.82, 2.89], [-2.11, 5.1, 4.96], [-3.38, 7.29, 4.96], [-0.85, 7.29, 4.96], [0.42, 5.1, 4.96], [-0.85, 4.36, 7.01], [-2.12, 6.55, 7.03], [0.42, 6.55, 7.02], [1.67, 4.37, 7.05], [-2.13, 8.01, 9.08], [-0.84, 5.81, 9.07], [-3.38, 5.82, 9.15], [-4.63, 8.04, 9.1], [-0.84, 7.29, 10.99], [0.45, 5.06, 11.2], [-2.09, 5.13, 11.21], [-3.42, 7.28, 11.2], [5.48, 6.54, 0.84], [6.75, 4.39, 0.84], [4.21, 4.38, 0.78], [2.93, 6.57, 0.84], [1.68, 5.83, 2.91], [0.42, 8.02, 2.89], [2.94, 8.03, 2.89], [4.21, 5.82, 2.89], [2.94, 5.1, 4.96], [1.68, 7.29, 4.96], [4.21, 7.29, 4.96], [5.47, 5.1, 4.97], [4.2, 4.36, 7.02], [2.95, 6.54, 7.03], [5.48, 6.56, 7.03], [6.73, 4.37, 7.03], [2.92, 8.0, 9.08], [4.24, 5.81, 9.09], [1.68, 5.84, 9.15], [0.41, 8.02, 9.06], [4.2, 7.29, 11.0], [5.58, 5.05, 11.22], [2.98, 5.17, 11.21], [1.59, 7.36, 11.21], [1.61, 2.79, 10.98]], "top_of_the_easiest_route_A": [[-1.68, 2.92, 19.83], [3.37, 0.01, 19.83], [0.84, 1.46, 19.83], [1.68, 2.92, 20.98], [1.68, 0.0, 21.09], [-0.84, 1.46, 21.1], [-4.21, 7.3, 19.83], [0.84, 4.39, 19.83], [-1.69, 5.84, 19.83], [-0.84, 7.3, 20.98], [-0.84, 4.38, 21.09], [-3.37, 5.84, 21.1], [0.85, 7.3, 19.83], [5.9, 4.39, 19.83], [3.37, 5.84, 19.83], [4.21, 7.3, 20.98], [4.21, 4.38, 21.09], [1.68, 5.84, 21.1], [1.68, 2.92, 22.86], [2.97, 0.68, 22.65], [0.45, 0.78, 22.65], [-0.9, 2.92, 22.65], [-0.84, 7.3, 22.86], [0.45, 5.06, 22.65], [-2.08, 5.16, 22.65], [-3.43, 7.3, 22.65], [4.21, 7.3, 22.86], [5.5, 5.06, 22.65], [2.98, 5.16, 22.65], [1.63, 7.3, 22.65], [1.72, 2.92, 12.86], [1.72, 0.02, 12.74], [-0.84, 1.47, 12.76], [-1.68, 2.94, 14.0], [3.38, 0.0, 14.06], [0.84, 1.47, 14.02], [1.68, 2.92, 15.51], [1.68, 0.01, 15.5], [-0.84, 1.47, 15.5], [3.37, 2.93, 16.92], [3.37, 0.01, 16.93], [0.84, 1.47, 16.92], [1.69, 2.92, 18.34], [1.68, 0.0, 18.34], [-0.84, 1.46, 18.34], [-0.86, 7.31, 12.84], [-0.8, 4.37, 12.77], [-3.42, 5.83, 12.78], [-4.2, 7.32, 14.0], [0.85, 4.39, 14.02], [-1.68, 5.83, 13.99], [-0.84, 7.3, 15.5], [-0.84, 4.39, 15.5], [-3.37, 5.85, 15.5], [0.84, 7.3, 16.92], [0.84, 4.39, 16.92], [-1.68, 5.85, 16.92], [-0.84, 7.3, 18.34], [-0.84, 4.38, 18.34], [-3.37, 5.84, 18.34], [4.22, 7.33, 12.86], [4.22, 4.42, 12.78], [1.7, 5.84, 12.77], [0.85, 7.31, 14.01], [5.9, 4.39, 14.01], [3.37, 5.85, 14.02], [4.22, 7.31, 15.52], [4.21, 4.39, 15.51], [1.68, 5.85, 15.5], [5.9, 7.3, 16.92], [5.9, 4.38, 16.92], [3.37, 5.85, 16.93], [4.21, 7.3, 18.34], [4.21, 4.38, 18.34], [1.68, 5.84, 18.34], [2.95, 2.15, 0.84], [4.22, 0.0, 0.84], [1.68, -0.01, 0.77], [0.39, 2.18, 0.84], [-0.85, 1.44, 2.91], [-2.11, 3.62, 2.88], [0.41, 3.63, 2.89], [1.67, 1.43, 2.88], [0.41, 0.7, 4.96], [-0.86, 2.89, 4.96], [1.67, 2.88, 4.94], [2.94, 0.69, 4.93], [1.69, -0.04, 6.99], [0.39, 2.14, 7.03], [2.93, 2.15, 6.98], [4.2, -0.07, 6.98], [0.37, 3.6, 9.1], [1.67, 1.42, 9.05], [-0.88, 1.41, 9.17], [-2.11, 3.61, 9.06], [1.73, 2.9, 10.99], [0.44, 0.83, 11.2], [-0.94, 2.95, 11.22], [0.42, 6.54, 0.84], [1.7, 4.38, 0.84], [-0.85, 4.37, 0.78], [-2.13, 6.56, 0.84], [-3.38, 5.82, 2.9], [-4.64, 8.0, 2.88], [-2.11, 8.01, 2.89], [-0.85, 5.81, 2.89], [-2.11, 5.07, 4.95], [-3.38, 7.26, 4.95], [-0.84, 7.26, 4.96], [0.41, 5.07, 4.96], [-0.85, 4.34, 7.02], [-2.1, 6.52, 7.01], [0.42, 6.51, 7.04], [1.67, 4.33, 7.03], [-2.13, 7.93, 9.12], [-0.88, 5.78, 9.14], [-3.42, 5.75, 8.97], [-4.62, 7.98, 9.05], [-0.6, 7.38, 10.98], [0.39, 5.02, 11.24], [-2.62, 6.33, 11.11], [5.48, 6.53, 0.84], [6.75, 4.38, 0.84], [4.21, 4.36, 0.77], [2.92, 6.56, 0.84], [1.68, 5.81, 2.91], [0.42, 8.01, 2.89], [2.94, 8.01, 2.88], [4.2, 5.8, 2.88], [2.94, 5.06, 4.96], [1.68, 7.26, 4.96], [4.2, 7.25, 4.94], [5.47, 5.07, 4.95], [4.22, 4.32, 7.01], [2.93, 6.5, 7.03], [5.47, 6.51, 7.02], [6.73, 4.34, 7.03], [2.94, 7.94, 9.06], [4.22, 5.74, 9.08], [1.66, 5.75, 9.16], [0.46, 8.01, 9.02], [4.22, 7.23, 10.99], [5.48, 4.95, 11.22], [3.03, 5.0, 11.22], [1.73, 7.16, 11.18], [2.97, 0.63, 11.19]]}, "run_times": ["search for forms and paths on the learned potential PET-MAD, 14 runs (107 to 147 atoms): 2 to 2,228 s each on 8 vCPUs (AMD EPYC, Intel Xeon).", "search for forms and paths on the learned potential PET-MAD, 2 runs (146 to 148 atoms): 805 to 7,322 s each on 16 vCPUs (AMD EPYC, Intel Xeon).", "force constants on the learned potential PET-MAD, from which DFT's optimiser starts, 10 runs (146 to 147 atoms): 42 to 270 s each on 8 vCPUs (AMD EPYC, Intel Xeon).", "r²SCAN relaxations of forms, paths and saddles in the DFT code, 11 runs (146 to 147 atoms): 24 to 161 s each on one H100.", "r²SCAN single point, with a search for lower electronic states, in the DFT code, 18 runs (107 to 147 atoms): 36 to 77 s each on one H100.", "PBEsol stresses of the perfect crystal, for its lattice, in the DFT code (1 atoms): 4 s on 16 vCPUs (AMD EPYC).", "PBEsol single point, with a search for lower electronic states, in the DFT code, 10 runs (107 to 147 atoms): 22 to 39 s each on one H100.", "RPBE stresses of the perfect crystal, for its lattice, in the DFT code (1 atoms): 5 s on 16 vCPUs (AMD EPYC).", "RPBE single point, with a search for lower electronic states, in the DFT code, 10 runs (107 to 147 atoms): 24 to 41 s each on one H100.", "r²SCAN single point, with a search for lower electronic states, in the DFT code (147 atoms): 881 s on 16 vCPUs (AMD EPYC).", "PBEsol single point, with a search for lower electronic states, in the DFT code (147 atoms): 477 s on 16 vCPUs (AMD EPYC).", "RPBE single point, with a search for lower electronic states, in the DFT code (147 atoms): 590 s on 16 vCPUs (AMD EPYC).", "r²SCAN relaxations of forms, paths and saddles in the DFT code, 7 runs (107 to 108 atoms): 190 to 528 s each on 8 vCPUs (AMD EPYC 9755)."]}